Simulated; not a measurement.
{"material": "Pnma SrTa₂O₆(100) on P2₁/c Sr₂B₂O₅(001)", "family": "junctions of semiconductors and insulators", "design": {"substrate": "Sr2B2O5", "film": "SrTa2O6", "fit": 1}, "method": "One abrupt interface between two stoichiometric slabs in vacuum, at 0 K, with the film strained to the substrate. Indices are on the axes of each space group's standard setting. Each crystal was relaxed beforehand in r²SCAN+rVV10 in VASP. The learned potential PET-MAD ranked its faces and endings, and with D3 chose the arrangement, and but for magnetic metals and some other magnets set the film's thinning and inner displacements and each slab's far face, which DFT holds as they are. r²SCAN+rVV10 in our DFT code (PAW, 480 eV, dipole correction) relaxed up to 6 Å on each side of the interface, and the same atoms of each slab alone, for up to three pairs of endings. The values are those of the pair with the highest work of separation less the cost of its two cuts, which is the potential's less what the bare slabs gain in DFT. Band edges are those of the unstrained bulk crystals in HSE06, plus any spin–orbit shift from r²SCAN in VASP, lined up by the atoms' potentials in each slab's middle, and followed to the interface along any field there.", "check_against_measurements": {"summary": "The valence offsets were compared with published measurements on 103 pairs, whatever face was measured, and the conduction offsets on 40, many of them derived from measured gaps. They were 0.91 and 0.93 eV off (root mean square). Half of the valence offsets were within 0.38 eV, but 19 missed by over 1 eV, and the worst by 3.9 eV. Sorted afterwards, those with a face that is said to be made neutral by a partly filled plane, or with a warning of a field, did no better than predicting no change, and those with a gap of over 6 eV were about 1.2 eV off. The work and the dipole are unchecked. About a fifth of the library was added after this comparison: most of its magnets, ordered alloys and semimetals, every crystal of over 24 atoms, and those with Pr, Nd or a noble gas.", "properties": {"valence offset": {"bar": "missed, with a mean error in a change of 0.92 eV, against a bar of 0.35 and 1.76 for predicting no change", "least_change_taken_as_resolved": "0.95 eV"}, "conduction offset": {"bar": "missed, with a mean error in a change of 0.70 eV, against a bar of 0.35 and 1.42 for predicting no change", "least_change_taken_as_resolved": "0.95 eV"}}}, "warnings": ["Only those faces of Sr₂B₂O₅ that have small cells were tried, so it may have one of lower energy.", "Only those faces of SrTa₂O₆ that have small cells were tried, so it may have one of lower energy.", "Nothing tests how far the two crystals would react in time, or whether this interface could be grown. Other faces, endings or oxygen contents can give very different values."], "caution": "Some of these results are doubtful; see the notes after them.", "substrate": {"formula": "Sr2B2O5", "space_group": "P2_1/c", "lattice_lengths_A": [7.723, 5.335, 11.824], "face": "(001)", "cells_in_the_ending": 1, "outer_planes_before_relaxing": "SrO₂, SrO at 0.4 Å, B₂O at 1.0 Å, O₂ at 2.0 Å", "on_the_relaxed_bare_face": "each element's outermost atom lies at a depth of 0.0 Å for O, 0.3 Å for Sr and 0.9 Å for B", "hse06_gap_eV": 6.17, "r2scan_rvv10_gap_without_spin_orbit_coupling_eV": 4.93, "spin_orbit_coupling_included": true, "bare_ionisation_energy_eV": 6.19, "bare_electron_affinity_eV": 0.02}, "film": {"formula": "SrTa2O6", "space_group": "Pnma", "lattice_lengths_A": [11.004, 7.622, 5.608], "face": "(100)", "cells_in_the_ending": 1, "outer_planes_before_relaxing": "SrO₂, Ta₂O₂ at 1.3 Å, O₂ at 2.1 Å, O₂ at 2.9 Å", "on_the_relaxed_bare_face": "each element's outermost atom lies at a depth of 0.0 Å for O, 0.3 Å for Sr and 1.6 Å for Ta", "note": "The lattice lengths are the unstrained crystal's, and the bare levels the strained film's.", "hse06_gap_eV": 4.8, "r2scan_rvv10_gap_without_spin_orbit_coupling_eV": 3.81, "spin_orbit_coupling_included": true, "bare_ionisation_energy_eV": 7.86, "bare_electron_affinity_eV": 3.05}, "fit": "1 cell of SrTa₂O₆(100) on 1 of Sr₂B₂O₅(001), with [001] along [010], in 41.2 Å² and 144 atoms; the film is strained by +1.3% and −4.9% in the plane and +2.2% along its normal", "values": {"valence_offset_eV": 0.29, "conduction_offset_eV": -1.08, "work_of_separation_J_per_m2": 1.48, "shortest_distance_across_A": 2.24, "interface_dipole_eV": 1.96, "alignment": "straddling (type I), with the lower conduction edge in SrTa₂O₆ and the higher valence edge in SrTa₂O₆"}, "standard_errors": {}, "definitions": {"valence_offset_eV": "The film's valence edge less the substrate's.", "conduction_offset_eV": "The film's conduction edge less the substrate's.", "work_of_separation_J_per_m2": "The energy to part the interface into two relaxed slabs, with the film still strained.", "shortest_distance_across_A": "The shortest distance between an atom of the substrate and one of the film.", "interface_dipole_eV": "How far joining raises the film's levels against the substrate's, from where a common vacuum level puts them."}, "search": ["the learned potential PET-MAD, with D3's dispersion, relaxed 32 placings, and has a work of separation of 1.51 J/m² for this one", "Sr₂B₂O₅ ends, before relaxing and in one cell of its face, in SrO₂, SrO at 0.4 Å, B₂O at 1.0 Å, O₂ at 2.0 Å", "SrTa₂O₆ ends, before relaxing and in one cell of its face, in SrO₂, Ta₂O₂ at 1.3 Å, O₂ at 2.1 Å, O₂ at 2.9 Å"], "other_endings": [], "bonding": "shortest distance across 2.24 Å (Ta–O, the film's atom first); contacts within 1.17 times their covalent radii and 0.7 Å of both atoms' shortest: Ta–O 4.9 per nm² at 2.24–2.26 Å, O–Sr 14.6 per nm² at 2.43–2.93 Å, Sr–O 4.9 per nm² at 2.57–2.58 Å, Sr–Sr 2.4 per nm² at 3.10 Å", "structure": {"cell_A": [[5.335, 0.0, 0.0], [0.0, 7.723, 0.0], [0.0, 0.0, 60.48]], "symbols": "O Sr O O Sr B B O O O O B B Sr O O Sr O O Sr O O Sr B B O O O O B B Sr O O Sr O O Sr O O Sr B B O O O O B B Sr O O Sr O O Sr O O Sr B B O O O O B B Sr O O Sr O O O Sr O Ta Ta O O O O O O Ta Ta O Sr O O O O Sr O Ta Ta O O O O O O Ta Ta O Sr O O O O Sr O Ta Ta O O O O O O Ta Ta O Sr O O O O Sr O Ta Ta O O O O O O Ta Ta O Sr O O", "substrate_atoms": 72, "positions_from_the_learned_potential_A": [[4.66, 6.99, 7.94], [3.1, 1.36, 8.2], [4.44, 3.32, 8.39], [1.51, 3.15, 8.22], [2.91, 5.23, 8.45], [0.36, 3.57, 8.78], [0.14, 7.44, 8.91], [1.49, 7.33, 9.03], [4.73, 0.46, 9.91], [0.6, 4.43, 9.94], [3.78, 5.24, 10.77], [5.13, 5.14, 10.89], [4.94, 1.27, 11.06], [2.41, 7.31, 11.48], [3.79, 1.73, 11.62], [0.82, 1.46, 11.63], [2.19, 3.53, 11.82], [0.54, 5.65, 11.91], [3.18, 7.28, 13.84], [4.85, 1.72, 13.93], [3.49, 3.8, 14.08], [1.13, 3.5, 14.16], [5.09, 5.65, 14.27], [2.3, 3.96, 14.7], [2.42, 0.1, 14.83], [1.07, 0.01, 14.97], [3.22, 0.87, 15.76], [2.12, 4.72, 15.89], [4.26, 5.58, 16.67], [2.92, 5.49, 16.81], [3.04, 1.63, 16.94], [0.24, 7.67, 17.38], [4.2, 2.08, 17.48], [1.85, 1.79, 17.56], [0.48, 3.87, 17.71], [2.16, 6.03, 17.81], [4.83, 7.64, 19.74], [3.15, 2.08, 19.83], [4.52, 4.15, 19.99], [1.54, 3.86, 20.06], [2.91, 6.0, 20.17], [0.37, 4.31, 20.6], [0.25, 0.46, 20.74], [1.6, 0.37, 20.87], [4.78, 1.22, 21.66], [0.55, 5.08, 21.79], [3.74, 5.93, 22.57], [5.09, 5.84, 22.71], [4.96, 1.99, 22.84], [2.43, 0.3, 23.28], [3.8, 2.44, 23.38], [0.82, 2.15, 23.46], [2.19, 4.23, 23.62], [0.51, 6.38, 23.71], [3.24, 0.48, 25.86], [4.84, 2.43, 25.76], [3.43, 4.56, 25.73], [1.12, 4.23, 26.16], [5.0, 6.38, 25.97], [2.34, 4.73, 26.49], [2.31, 0.65, 26.83], [0.97, 0.59, 26.66], [2.68, 0.92, 28.21], [2.32, 5.53, 27.67], [4.57, 5.97, 28.32], [3.3, 5.77, 28.7], [3.3, 2.07, 28.8], [0.37, 0.27, 29.21], [4.4, 2.58, 28.21], [2.73, 2.58, 29.93], [0.84, 4.14, 29.04], [2.8, 5.69, 29.96], [2.7, 2.25, 52.54], [2.7, 5.97, 52.54], [3.95, 0.25, 52.23], [0.85, 4.11, 51.56], [1.44, 2.3, 51.26], [1.44, 5.93, 51.26], [1.33, 0.25, 51.5], [4.88, 6.34, 50.53], [4.88, 1.88, 50.52], [2.27, 5.69, 49.61], [2.28, 2.53, 49.62], [4.4, 4.11, 48.82], [4.09, 2.12, 48.85], [4.1, 6.06, 48.85], [3.54, 0.24, 48.7], [1.43, 4.11, 47.72], [0.16, 1.93, 47.52], [0.16, 6.28, 47.52], [3.06, 2.41, 46.99], [3.06, 5.8, 46.99], [1.8, 0.24, 46.77], [5.01, 4.1, 45.83], [4.48, 2.21, 45.68], [4.48, 6.0, 45.67], [4.14, 0.24, 45.65], [0.91, 6.4, 44.85], [0.91, 1.8, 44.85], [3.58, 5.67, 44.03], [3.57, 2.54, 44.03], [1.47, 4.1, 43.23], [1.81, 2.13, 43.21], [1.81, 6.07, 43.21], [2.34, 0.24, 43.06], [4.47, 4.1, 42.11], [0.39, 1.93, 41.89], [0.39, 6.27, 41.89], [2.82, 2.41, 41.37], [2.82, 5.8, 41.37], [4.08, 0.24, 41.14], [0.87, 4.1, 40.2], [1.4, 2.21, 40.05], [1.4, 6.0, 40.05], [1.75, 0.24, 40.03], [4.97, 6.4, 39.23], [4.97, 1.8, 39.23], [2.3, 5.66, 38.41], [2.3, 2.54, 38.41], [4.41, 4.1, 37.61], [4.07, 2.14, 37.59], [4.07, 6.07, 37.58], [3.54, 0.24, 37.44], [1.41, 4.1, 36.49], [0.15, 1.94, 36.27], [0.15, 6.27, 36.27], [3.04, 2.42, 35.76], [3.05, 5.79, 35.76], [1.79, 0.24, 35.48], [4.98, 4.1, 34.47], [4.45, 2.19, 34.43], [4.46, 6.02, 34.44], [4.17, 0.24, 34.51], [0.87, 6.43, 33.53], [0.85, 1.79, 33.53], [3.45, 5.85, 32.87], [3.44, 2.35, 32.86], [1.62, 4.1, 31.84], [1.66, 2.1, 31.84], [1.7, 6.15, 31.84], [2.1, 0.26, 31.37], [4.21, 4.1, 31.42], [0.17, 2.13, 30.76], [0.21, 6.07, 30.77]], "relaxed_positions_A": [[4.66, 6.99, 7.94], [3.1, 1.36, 8.2], [4.44, 3.32, 8.39], [1.51, 3.15, 8.22], [2.91, 5.23, 8.45], [0.36, 3.57, 8.78], [0.14, 7.44, 8.91], [1.49, 7.33, 9.03], [4.73, 0.46, 9.91], [0.6, 4.43, 9.94], [3.78, 5.24, 10.77], [5.13, 5.14, 10.89], [4.94, 1.27, 11.06], [2.41, 7.31, 11.48], [3.79, 1.73, 11.62], [0.82, 1.46, 11.63], [2.19, 3.53, 11.82], [0.54, 5.65, 11.91], [3.18, 7.28, 13.84], [4.85, 1.72, 13.93], [3.49, 3.8, 14.08], [1.13, 3.5, 14.16], [5.09, 5.65, 14.27], [2.3, 3.96, 14.7], [2.42, 0.1, 14.83], [1.07, 0.01, 14.97], [3.22, 0.87, 15.76], [2.12, 4.72, 15.89], [4.26, 5.58, 16.67], [2.92, 5.49, 16.81], [3.04, 1.63, 16.94], [0.24, 7.67, 17.38], [4.2, 2.08, 17.48], [1.85, 1.79, 17.56], [0.48, 3.87, 17.71], [2.16, 6.03, 17.81], [4.83, 7.64, 19.74], [3.15, 2.08, 19.83], [4.52, 4.15, 19.99], [1.54, 3.86, 20.06], [2.91, 6.0, 20.17], [0.37, 4.31, 20.6], [0.25, 0.46, 20.74], [1.6, 0.37, 20.87], [4.78, 1.22, 21.66], [0.55, 5.08, 21.79], [3.74, 5.93, 22.57], [5.09, 5.84, 22.71], [4.96, 1.99, 22.84], [2.43, 0.3, 23.28], [3.8, 2.44, 23.38], [0.82, 2.15, 23.46], [2.19, 4.23, 23.62], [0.51, 6.38, 23.71], [3.24, 0.47, 25.85], [4.84, 2.44, 25.77], [3.44, 4.56, 25.72], [1.13, 4.23, 26.15], [5.0, 6.38, 25.98], [2.34, 4.74, 26.48], [2.31, 0.66, 26.82], [0.97, 0.6, 26.65], [2.67, 0.95, 28.2], [2.33, 5.54, 27.66], [4.58, 5.97, 28.32], [3.31, 5.77, 28.7], [3.31, 2.08, 28.8], [0.4, 0.25, 29.24], [4.39, 2.61, 28.21], [2.74, 2.56, 29.95], [0.85, 4.13, 29.04], [2.8, 5.68, 29.95], [2.68, 2.25, 52.55], [2.68, 5.96, 52.55], [3.94, 0.24, 52.24], [0.83, 4.11, 51.57], [1.42, 2.29, 51.27], [1.42, 5.92, 51.27], [1.31, 0.24, 51.51], [4.86, 6.33, 50.53], [4.87, 1.87, 50.53], [2.25, 5.69, 49.62], [2.26, 2.52, 49.62], [4.39, 4.1, 48.82], [4.08, 2.12, 48.85], [4.08, 6.05, 48.85], [3.52, 0.24, 48.71], [1.41, 4.1, 47.73], [0.14, 1.92, 47.53], [0.14, 6.28, 47.53], [3.04, 2.4, 47.0], [3.04, 5.79, 47.0], [1.78, 0.24, 46.78], [4.99, 4.1, 45.83], [4.46, 2.21, 45.68], [4.46, 5.99, 45.68], [4.12, 0.24, 45.66], [0.89, 6.4, 44.86], [0.89, 1.8, 44.86], [3.56, 5.66, 44.04], [3.56, 2.54, 44.04], [1.45, 4.1, 43.24], [1.79, 2.13, 43.22], [1.8, 6.07, 43.21], [2.33, 0.24, 43.07], [4.45, 4.1, 42.12], [0.38, 1.93, 41.9], [0.38, 6.27, 41.9], [2.8, 2.41, 41.37], [2.8, 5.79, 41.37], [4.06, 0.24, 41.15], [0.85, 4.1, 40.21], [1.38, 2.21, 40.06], [1.38, 5.99, 40.06], [1.73, 0.24, 40.04], [4.95, 6.4, 39.24], [4.95, 1.8, 39.24], [2.29, 5.66, 38.41], [2.29, 2.54, 38.41], [4.4, 4.1, 37.61], [4.05, 2.13, 37.59], [4.05, 6.07, 37.59], [3.52, 0.24, 37.44], [1.4, 4.1, 36.5], [0.13, 1.93, 36.28], [0.13, 6.27, 36.28], [3.03, 2.42, 35.76], [3.04, 5.78, 35.76], [1.78, 0.24, 35.52], [4.97, 4.1, 34.46], [4.44, 2.18, 34.44], [4.45, 6.02, 34.44], [4.13, 0.24, 34.5], [0.87, 6.44, 33.54], [0.85, 1.77, 33.53], [3.45, 5.84, 32.87], [3.44, 2.34, 32.86], [1.63, 4.1, 31.86], [1.66, 2.1, 31.85], [1.69, 6.14, 31.87], [2.08, 0.25, 31.39], [4.21, 4.1, 31.41], [0.18, 2.14, 30.75], [0.21, 6.04, 30.78]], "largest_force_eV_per_A": 0.011}, "notes_on_the_results": {"warnings": ["In the slab of SrTa₂O₆, the elements' potentials have shifted from the bulk's by amounts that differ by 0.40 eV, and their mean places its edges.", "The joined cell has rearranged, moving an atom of O in Sr₂B₂O₅ by 1.3 Å, and another search could end elsewhere."]}, "run_times": ["structure search with the learned potential PET-MAD and D3 (144 atoms): 311 s on 16 vCPUs (AMD EPYC).", "r²SCAN+rVV10 potentials and edges of a bulk crystal in our DFT code, 2 runs (36 atoms): 8 to 10 s each on 16 vCPUs (AMD EPYC).", "HSE06 band edges of a bulk crystal in our DFT code, 2 runs (36 atoms): 20 to 28 s each on 60 vCPUs (AMD EPYC).", "r²SCAN+rVV10 relaxation of a slab in our DFT code, 3 runs (72 to 144 atoms): 42 to 968 s each on 16 vCPUs (Intel Xeon).", "r²SCAN+rVV10 single point of a slab in our DFT code, 3 runs (72 to 144 atoms): 47 to 185 s each on 16 vCPUs (Intel Xeon)."]}